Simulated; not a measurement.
{"title": "H dissolved in Co, between its sites and at its vacancies", "series": ["H in elemental metals, at vacancies", "H in elemental metals, between the sites", "Light impurities in Co, at vacancies", "Light impurities in Co, between the sites"], "method": "Plane-wave PAW DFT in VASP 6.6.1, in a neutral periodic cell of the ideal crystal, of fixed size, with no spin–orbit coupling. The crystal is treated as wholly ferromagnetic, even above its Curie point, and RPBE leads since r²SCAN overstates such metals' magnetism. No other magnetic order was tried. The learned potentials PET-OMat-S 1.0 and PET-MAD-S 1.6 proposed structures and shaped the optimiser's steps, and give none of the values. RPBE relaxed them with quicker settings: a coarse 3×3×2 k-mesh, a smearing of 0.2 eV, a cutoff of 400 eV, and softer PAW datasets, some with fewer semicore shells. Those also gave the guest's force constants, by central differences with the host held still. Its final energies are single points at 500 eV, with the recommended or harder datasets, on a 6×6×5 mesh in the coarse mesh's density (Harris's energy), extrapolated from a smearing of 0.1 eV to none. For those each structure was given any symmetry that it had within 0.1 Å, and stretched to those datasets' lattice, which was relaxed at 800 eV. r²SCAN and PBEsol gave single points at those structures on the coarse mesh, stretched to each one's own lattice, and take RPBE's correction for the mesh and its force constants. Each relaxed its own gases and elements.", "search": "Each potential relaxed the guest from starts all over the crystal and within 2.8 Å of each vacancy, and shook the lowest forms. RPBE screened the unlike low ones by single points, and relaxed the likeliest. A lower form can be missed, and the guest meets no other defect or guest. Twenty random cases were searched again, harder and from another seed but with the same potentials. They gave no lower interstitial, and one trap that was 0.04 eV lower. ", "definitions": "A solution energy is that of putting one guest atom in the crystal, in the lowest form found, and is positive where that costs energy. It's static unless it has the zero-point energies, of the guest and the gas alone. At a vacancy the guest may take the empty site or lie beside it, and the removed atom joins the host. A binding energy is that gained when an interstitial guest meets a vacancy that is already there. A solubility is the guests per host atom in equilibrium with 1 bar of each named gas, for an ideal gas and guests that don't meet. Above about −2 it only says how far the guest's activity must fall for the solution to be dilute, and any compound that the guest forms with the host would cap it. Values at a temperature count the guest's own harmonic vibrations and its equivalent places, but not the host's vibrations, expansion, melting or changes of phase, which can be worth a decade or two. A relaxation volume is the defect's swelling of the crystal at a fixed shape: the rise in the cell's pressure times its volume, over the bulk modulus for an even scaling of the perfect crystal. A free crystal's can differ much where the crystal is anisotropic or its atoms shift under pressure, and a small one even in sign. The strain energy is roughly what the even swelling would release, and hasn't been taken off.", "known_errors": "The main method was set against measurements of hydrogen in metals: 12 heats of solution were off by 24% on average (0.11 eV, at worst 0.29, and 4 too high), and their changes between hosts by 29%, with the right sign in 52 of the 53 large ones; 4 solubilities were off by 0.6 decades on average (at worst 0.8, and 1 too high); 6 vacancies' binding or dissociation energies were off by 10% on average (0.07 eV, at worst 0.13, and 4 too high), and their changes between hosts by 17%, with the right sign in 13 of the 13 large ones. That met our marks for the heats of solution, solubilities and vacancies' binding or dissociation energies. Any other quantity here is unchecked. In tests, a still finer mesh moved solution and binding energies by up to 0.07 eV (6%) in eight cases, harder datasets at 600 eV by up to 0.04 eV (1%) in six, and a self-consistent density moved five solution energies by up to 0.03 eV (1%). Seventeen metals' vacancies were within 3% of a second program's. The fine mesh's own correction can be 0.6 eV (20 to 60%), so the other methods, which borrow it, aren't wholly independent. The cell's size wasn't tested. Relaxation volumes come from the coarse mesh, and were up to 12% off for five interstitials, and probably about 20% for copper's vacancy, though one doubtful test gave 50%.", "host": {"name": "Co", "structure": "hexagonal close-packed", "space_group": "P6_3/mmc (194)", "RPBE lattice constants, Å": [2.516, 2.516, 4.067], "RPBE bulk modulus, under a uniform stretch with no relaxation, GPa": 189, "supercell": "96 sites, about 10 Å or more from their images", "moment, μB per atom": {"RPBE": 1.67, "r²SCAN": 1.8, "PBEsol": 1.56}}, "forms": {"as an interstitial": {"solution energy, eV": {"from H₂ gas": {"static": {"RPBE": 0.22, "r²SCAN": 0.15, "PBEsol": -0.14}, "with zero-point energies": {"RPBE": 0.25, "r²SCAN": 0.18, "PBEsol": -0.1}}}, "agreement": "RPBE, r²SCAN and PBEsol put the static solution energy from H₂ gas from -0.14 to 0.22 eV, a spread of 164% of RPBE's value, and differ on its sign.", "log₁₀ of the solubility in this form": {"under H₂": {"100 °C": {"RPBE": -6.2, "r²SCAN": -5.3, "PBEsol": -1.4}, "400 °C": {"RPBE": -4.9, "r²SCAN": -4.4, "PBEsol": -2.3}, "800 °C": {"RPBE": -4.3, "r²SCAN": -4.0, "PBEsol": -2.7}}}, "RPBE's lowest form": {"form": "The guest lies 1.77 Å from the nearest site, which is one of Co.", "guest's nearest atoms' distances, Å": {"Co": [1.81, 1.81, 1.81, 1.81, 1.81, 1.81]}, "guest's Bader charge, e": -0.29, "guest's Bader volume, Å³": 2.8, "guest's moment, μB": -0.02, "change in the cell's moment, μB": -0.5, "quanta of the guest's vibrations, meV": [106, 113, 113], "relaxation volume, Å³": 1.8, "strain energy of the fixed cell, eV": 0.0, "atoms around the guest (x y z from it, Å)": "Co 0.00 1.48 -1.04; Co -1.29 -0.74 -1.04; Co 1.29 -0.74 -1.04; Co -1.29 0.74 1.04; Co 1.29 0.74 1.04; Co 0.00 -1.48 1.04; Co -2.52 1.46 -1.02; Co 2.52 1.46 -1.02; Co 0.00 -2.91 -1.02; Co 0.00 2.91 1.02; Co 2.52 -1.46 1.02; Co -2.52 -1.46 1.02; Co 0.00 1.46 3.05; Co -1.26 -0.73 3.05; Co 1.26 -0.73 3.05; Co -1.26 0.73 -3.05; Co 1.26 0.73 -3.05; Co 0.00 -1.46 -3.05"}}, "at a vacancy": {"lone vacancy's formation energy, eV": {"RPBE": 1.8, "r²SCAN": 1.81, "PBEsol": 2.15}, "solution energy, with the making of the vacancy, eV": {"from H₂ gas": {"static": {"RPBE": 1.81, "r²SCAN": 1.76, "PBEsol": 1.76}, "with zero-point energies": {"RPBE": 1.83, "r²SCAN": 1.77, "PBEsol": 1.78}}}, "binding energy, eV": {"static": {"RPBE": 0.2, "r²SCAN": 0.2, "PBEsol": 0.25}, "with zero-point energies": {"RPBE": 0.22, "r²SCAN": 0.22, "PBEsol": 0.27}}, "agreement": "RPBE, r²SCAN and PBEsol put the static binding energy from 0.20 to 0.25 eV, a spread of 25% of RPBE's value.", "log₁₀ of the vacancies per host atom that would trap half of the guests": {"100 °C": {"RPBE": -3.8, "r²SCAN": -3.9, "PBEsol": -4.5}, "400 °C": {"RPBE": -2.6, "r²SCAN": -2.6, "PBEsol": -2.9}, "800 °C": {"RPBE": -2.0, "r²SCAN": -2.0, "PBEsol": -2.2}}, "log₁₀ of the solubility in this form, with vacancies in equilibrium": {"under H₂": {"100 °C": {"RPBE": -26.6, "r²SCAN": -25.8, "PBEsol": -26.0}, "400 °C": {"RPBE": -15.8, "r²SCAN": -15.4, "PBEsol": -15.5}, "800 °C": {"RPBE": -10.8, "r²SCAN": -10.5, "PBEsol": -10.6}}}, "in RPBE": {"form": "The guest lies 1.62 Å from the nearest site, which is one of Co. Site with no atom of its own within 0.7 Å: Co (1.6 Å from the guest).", "guest's nearest atoms' distances, Å": {"Co": [1.79, 1.79, 1.8, 1.8, 1.93]}, "guest's Bader charge, e": -0.26, "guest's Bader volume, Å³": 3.7, "guest's moment, μB": -0.02, "change in the cell's moment, μB": -1.6, "quanta of the guest's vibrations, meV": [59, 115, 117], "relaxation volume, Å³": -2.0, "strain energy of the fixed cell, eV": 0.0, "atoms around the guest (x y z from it, Å)": "Co 1.26 0.63 1.10; Co -1.26 0.63 1.10; Co 1.27 -0.85 -0.95; Co -1.27 -0.85 -0.95; Co 0.00 -1.58 1.11; Co 0.00 2.77 1.09; Co 2.50 1.32 -0.93; Co -2.50 1.32 -0.93; Co 2.52 -1.58 1.11; Co -2.52 -1.58 1.11; Co 0.00 -3.05 -0.93; Co 1.24 0.61 -2.95; Co -1.24 0.61 -2.95; Co 0.00 -1.59 -2.96; Co 0.00 1.33 3.16; Co 1.26 -0.85 3.13; Co -1.26 -0.85 3.13"}}}, "run_times": ["a perfect crystal, relaxed in r²SCAN in VASP, 2 runs (2 atoms): 189 to 415 s each on 32 vCPUs (AMD EPYC).", "a perfect crystal, relaxed in PBEsol in VASP, 2 runs (2 atoms): 140 to 154 s each on 32 vCPUs (AMD EPYC).", "a perfect crystal, relaxed in RPBE in VASP, 3 runs (2 atoms): 172 to 282 s each on 32 vCPUs (AMD EPYC).", "a reference gas, relaxed in r²SCAN in VASP, with its vibrations (2 atoms): 197 s on 16 vCPUs (AMD EPYC).", "a reference gas, relaxed in PBEsol in VASP, with its vibrations (2 atoms): 195 s on 16 vCPUs (AMD EPYC).", "a reference gas, relaxed in RPBE in VASP, with its vibrations (2 atoms): 90 s on 16 vCPUs (AMD EPYC).", "single points in RPBE in VASP, with Bader charges by critic2, and RPBE's levels on the fine mesh, 7 runs (95 to 97 atoms): 4,915 to 8,624 s each on 32 vCPUs (AMD EPYC).", "a r²SCAN single point in VASP, on the coarse mesh, 7 runs (95 to 97 atoms): 3,938 to 11,002 s each on 16 vCPUs (AMD EPYC, Intel Xeon).", "a PBEsol single point in VASP, on the coarse mesh, 7 runs (95 to 97 atoms): 2,826 to 4,591 s each on 16 vCPUs (AMD EPYC, Intel Xeon).", "a search for forms and paths with the learned potential PET-OMat-S 1.0, which only proposes structures (97 atoms): 415 s on 8 vCPUs (Intel Xeon).", "a search for forms and paths with the learned potential PET-MAD-S 1.6, which only proposes structures (97 atoms): 704 s on 8 vCPUs (Intel Xeon).", "the choice of the next runs, with any further paths from the learned potential PET-OMat-S 1.0, 3 runs: 2 to 3 s each on 4 vCPUs (AMD EPYC).", "a RPBE single point in VASP, to screen a proposed structure, 9 runs (96 to 97 atoms): 1,650 to 3,163 s each on 16 vCPUs (AMD EPYC, Intel Xeon).", "a RPBE relaxation in VASP, with the guest's force constants, 4 runs (96 to 97 atoms): 3,144 to 5,195 s each on 32 vCPUs (AMD EPYC, Intel Xeon).", "a RPBE search for a saddle in VASP, with the guest's force constants and a descent to its ends, 3 runs (97 atoms): 6,811 to 9,285 s each on 32 vCPUs (AMD EPYC).", "a search for single sites' forms with the learned potential PET-MAD-S 1.6, which only proposes structures (95 atoms): 180 s on 4 vCPUs (AMD EPYC).", "a search for single sites' forms with the learned potential PET-OMat-S 1.0, which only proposes structures (95 atoms): 127 s on 4 vCPUs (AMD EPYC).", "a RPBE relaxation in VASP (95 atoms): 3,149 s on 32 vCPUs (AMD EPYC).", "a search for the guest's forms at a vacancy with the learned potential PET-OMat-S 1.0, which only proposes structures (96 atoms): 159 s on 8 vCPUs (AMD EPYC).", "a search for the guest's forms at a vacancy with the learned potential PET-MAD-S 1.6, which only proposes structures (96 atoms): 220 s on 8 vCPUs (AMD EPYC)."]}